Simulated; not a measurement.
{"series": "Pd clusters on monolayer 1T-PtSe₂", "what_changes": "the number of atoms", "about": "These values are gathered from the members' own records, and the series may have further members that aren't given here. A pair of members is compared in the methods that have both. The methods disagree on it if two put it in opposite orders, each by more than any stated margin, and it's otherwise too close to tell if one is within that margin. Signs are counted likewise. A percentage is null where the mean size is within the margin. Agreement between methods doesn't show that they're right.", "quantities": [{"quantity": "binding of the last atom, against a lone adatom, in eV", "methods_and_checks": ["Slab DFT in our DFT code, on the lowest flat and heaped clusters that a search with learned potentials and DFT found. Each semilocal method relaxed those, and any hybrid's or VASP's values are single points. A positive binding is a gain. One that breaks or much stretches a bond of the slab counts as reacted, and is used only where no other was found, or where most clusters react. A cluster is heaped if an atom sits on top of others, or stands over 1.2 Å above one and clearly further from the slab, so an upright one counts. Any other is called flat, and can be tilted, puckered or even three-dimensional. Either may be a saddle. This method missed our own marks against measurements. In r²SCAN+rVV10, dimers' binding on metals had a median error of 47% (0.09 eV; always guessing the measured median gives 34%), too strong in 6 of 14, with the right sign in 10 of 11 changes over 0.1 eV. Lone atoms' binding, nearly all on metals, had a median error of 26% (0.53 eV; always guessing the measured median gives 15%), too strong in 21 of 26, with the right sign in 48 of 62 changes over 0.1 eV. Whether the flat cluster of six is the lower gave the observed wetting in 50 of 59 pairs, and wrongly said 'wets' in 9 and 'does not wet' in 0, while guessing that metals alone are wetted gets 50. No nitride, silica or passivated face was among these. The search can miss a form's lowest cluster, and the slab, its mesh or a sheet's cell can be too small. A search of twice the effort from another seed, on 25 random pairs whose surface mostly stays intact, ended over 0.1 eV lower for 8 of 129 structures and as much higher for 1 (by at most 1.2 eV, or 11% of that one's binding against free atoms). It found 6 forms that the first hadn't, and missed 3. With a denser mesh (and a metal one layer thicker) or a wider sheet, the binding per atom of 12 clusters of four against free atoms moved by at most 0.09 eV (2%). Heaped less flat moved by at most 0.11 eV (10% of its mean size), but for one case whose new search missed the lowest heap, by 2.0 eV."], "members": [{"member": "2 atoms", "note": "Its own record lists doubts.", "r²SCAN+rVV10": 0.22, "PBEsol": 0.19, "rev-vdW-DF2": 0.18, "HSE06+D3(BJ)": 0.17}, {"member": "3 atoms", "note": "A reacted structure lies 1.1 eV lower in r²SCAN+rVV10. Its own record lists doubts.", "r²SCAN+rVV10": 0.52, "PBEsol": 0.53, "rev-vdW-DF2": 0.46}, {"member": "4 atoms", "note": "Its own record lists doubts.", "r²SCAN+rVV10": 0.51, "PBEsol": 0.49, "rev-vdW-DF2": 0.45}, {"member": "5 atoms", "note": "A reacted structure lies 1.9 eV lower in r²SCAN+rVV10. Its own record lists doubts.", "r²SCAN+rVV10": 0.51, "PBEsol": 0.48, "rev-vdW-DF2": 0.45}, {"member": "6 atoms", "note": "A reacted structure lies 2.6 eV lower in r²SCAN+rVV10. Its own record lists doubts.", "r²SCAN+rVV10": 0.62, "PBEsol": 0.54, "rev-vdW-DF2": 0.56}], "agreement": {"margin": 0.05, "all methods": {"on_each_member's_sign": {"agree": 5, "disagree": 0}, "on_each_pair's_order": {"agree": 5, "disagree": 0, "too_close_to_tell": 5}}, "PBEsol against r²SCAN+rVV10": {"on_each_member's_sign": {"agree": 5, "disagree": 0}, "on_each_pair's_order": {"agree": 5, "disagree": 0, "too_close_to_tell": 5}, "mean_difference": -0.03, "mean_absolute_difference_as_percent_of_the_mean_size": 7.1, "mean_absolute_difference_in_changes_between_members_as_percent_of_their_mean_size": 23.5}, "rev-vdW-DF2 against r²SCAN+rVV10": {"on_each_member's_sign": {"agree": 5, "disagree": 0}, "on_each_pair's_order": {"agree": 7, "disagree": 0, "too_close_to_tell": 3}, "mean_difference": -0.056, "mean_absolute_difference_as_percent_of_the_mean_size": 11.8, "mean_absolute_difference_in_changes_between_members_as_percent_of_their_mean_size": 4.9}}}, {"quantity": "energy per atom over the bulk metal, in eV", "methods_and_checks": ["Slab DFT in our DFT code, on the lowest flat and heaped clusters that a search with learned potentials and DFT found. Each semilocal method relaxed those, and any hybrid's or VASP's values are single points. A positive binding is a gain. One that breaks or much stretches a bond of the slab counts as reacted, and is used only where no other was found, or where most clusters react. A cluster is heaped if an atom sits on top of others, or stands over 1.2 Å above one and clearly further from the slab, so an upright one counts. Any other is called flat, and can be tilted, puckered or even three-dimensional. Either may be a saddle. This method missed our own marks against measurements. In r²SCAN+rVV10, dimers' binding on metals had a median error of 47% (0.09 eV; always guessing the measured median gives 34%), too strong in 6 of 14, with the right sign in 10 of 11 changes over 0.1 eV. Lone atoms' binding, nearly all on metals, had a median error of 26% (0.53 eV; always guessing the measured median gives 15%), too strong in 21 of 26, with the right sign in 48 of 62 changes over 0.1 eV. Whether the flat cluster of six is the lower gave the observed wetting in 50 of 59 pairs, and wrongly said 'wets' in 9 and 'does not wet' in 0, while guessing that metals alone are wetted gets 50. No nitride, silica or passivated face was among these. The search can miss a form's lowest cluster, and the slab, its mesh or a sheet's cell can be too small. A search of twice the effort from another seed, on 25 random pairs whose surface mostly stays intact, ended over 0.1 eV lower for 8 of 129 structures and as much higher for 1 (by at most 1.2 eV, or 11% of that one's binding against free atoms). It found 6 forms that the first hadn't, and missed 3. With a denser mesh (and a metal one layer thicker) or a wider sheet, the binding per atom of 12 clusters of four against free atoms moved by at most 0.09 eV (2%). Heaped less flat moved by at most 0.11 eV (10% of its mean size), but for one case whose new search missed the lowest heap, by 2.0 eV."], "members": [{"member": "2 atoms", "note": "Its own record lists doubts.", "r²SCAN+rVV10": 1.62, "PBEsol": 1.51, "rev-vdW-DF2": 1.48}, {"member": "3 atoms", "note": "A reacted structure lies 1.1 eV lower in r²SCAN+rVV10. Its own record lists doubts.", "r²SCAN+rVV10": 1.48, "PBEsol": 1.36, "rev-vdW-DF2": 1.35}, {"member": "4 atoms", "note": "Its own record lists doubts.", "r²SCAN+rVV10": 1.41, "PBEsol": 1.3, "rev-vdW-DF2": 1.29}, {"member": "5 atoms", "note": "A reacted structure lies 1.9 eV lower in r²SCAN+rVV10. Its own record lists doubts.", "r²SCAN+rVV10": 1.37, "PBEsol": 1.26, "rev-vdW-DF2": 1.26}, {"member": "6 atoms", "note": "A reacted structure lies 2.6 eV lower in r²SCAN+rVV10. Its own record lists doubts.", "r²SCAN+rVV10": 1.33, "PBEsol": 1.23, "rev-vdW-DF2": 1.22}], "agreement": {"margin": 0.04, "all methods": {"on_each_member's_sign": {"agree": 5, "disagree": 0}, "on_each_pair's_order": {"agree": 8, "disagree": 0, "too_close_to_tell": 2}}, "PBEsol against r²SCAN+rVV10": {"on_each_member's_sign": {"agree": 5, "disagree": 0}, "on_each_pair's_order": {"agree": 8, "disagree": 0, "too_close_to_tell": 2}, "mean_difference": -0.11, "mean_absolute_difference_as_percent_of_the_mean_size": 7.6, "mean_absolute_difference_in_changes_between_members_as_percent_of_their_mean_size": 5.8}, "rev-vdW-DF2 against r²SCAN+rVV10": {"on_each_member's_sign": {"agree": 5, "disagree": 0}, "on_each_pair's_order": {"agree": 8, "disagree": 0, "too_close_to_tell": 2}, "mean_difference": -0.122, "mean_absolute_difference_as_percent_of_the_mean_size": 8.5, "mean_absolute_difference_in_changes_between_members_as_percent_of_their_mean_size": 11.6}}}, {"quantity": "heaped less flat, for the whole cluster (positive if flat is lower), in eV", "methods_and_checks": ["Slab DFT in our DFT code, on the lowest flat and heaped clusters that a search with learned potentials and DFT found. Each semilocal method relaxed those, and any hybrid's or VASP's values are single points. A positive binding is a gain. One that breaks or much stretches a bond of the slab counts as reacted, and is used only where no other was found, or where most clusters react. A cluster is heaped if an atom sits on top of others, or stands over 1.2 Å above one and clearly further from the slab, so an upright one counts. Any other is called flat, and can be tilted, puckered or even three-dimensional. Either may be a saddle. This method missed our own marks against measurements. In r²SCAN+rVV10, dimers' binding on metals had a median error of 47% (0.09 eV; always guessing the measured median gives 34%), too strong in 6 of 14, with the right sign in 10 of 11 changes over 0.1 eV. Lone atoms' binding, nearly all on metals, had a median error of 26% (0.53 eV; always guessing the measured median gives 15%), too strong in 21 of 26, with the right sign in 48 of 62 changes over 0.1 eV. Whether the flat cluster of six is the lower gave the observed wetting in 50 of 59 pairs, and wrongly said 'wets' in 9 and 'does not wet' in 0, while guessing that metals alone are wetted gets 50. No nitride, silica or passivated face was among these. The search can miss a form's lowest cluster, and the slab, its mesh or a sheet's cell can be too small. A search of twice the effort from another seed, on 25 random pairs whose surface mostly stays intact, ended over 0.1 eV lower for 8 of 129 structures and as much higher for 1 (by at most 1.2 eV, or 11% of that one's binding against free atoms). It found 6 forms that the first hadn't, and missed 3. With a denser mesh (and a metal one layer thicker) or a wider sheet, the binding per atom of 12 clusters of four against free atoms moved by at most 0.09 eV (2%). Heaped less flat moved by at most 0.11 eV (10% of its mean size), but for one case whose new search missed the lowest heap, by 2.0 eV."], "members": [{"member": "4 atoms", "note": "Its own record lists doubts.", "r²SCAN+rVV10": 0.29, "PBEsol": 0.3, "rev-vdW-DF2": 0.22, "HSE06+D3(BJ)": 0.48, "r²SCAN+rVV10 in VASP": 0.29}, {"member": "5 atoms", "note": "A reacted structure lies 1.9 eV lower in r²SCAN+rVV10. Its own record lists doubts.", "r²SCAN+rVV10": 0.11, "PBEsol": 0.13, "rev-vdW-DF2": 0.07}, {"member": "6 atoms", "note": "A reacted structure lies 2.6 eV lower in r²SCAN+rVV10. Its own record lists doubts.", "r²SCAN+rVV10": 0.21, "PBEsol": 0.18, "rev-vdW-DF2": 0.1, "HSE06+D3(BJ)": 0.56}], "agreement": {"margin": 0.05, "all methods": {"on_each_member's_sign": {"agree": 3, "disagree": 0}, "on_each_pair's_order": {"agree": 1, "disagree": 1, "too_close_to_tell": 1}}, "PBEsol against r²SCAN+rVV10": {"on_each_member's_sign": {"agree": 3, "disagree": 0}, "on_each_pair's_order": {"agree": 2, "disagree": 0, "too_close_to_tell": 1}, "mean_difference": 0.0, "mean_absolute_difference_as_percent_of_the_mean_size": 9.8, "mean_absolute_difference_in_changes_between_members_as_percent_of_their_mean_size": 27.8}, "rev-vdW-DF2 against r²SCAN+rVV10": {"on_each_member's_sign": {"agree": 3, "disagree": 0}, "on_each_pair's_order": {"agree": 2, "disagree": 0, "too_close_to_tell": 1}, "mean_difference": -0.0733, "mean_absolute_difference_as_percent_of_the_mean_size": 36.1, "mean_absolute_difference_in_changes_between_members_as_percent_of_their_mean_size": 38.9}, "HSE06+D3(BJ) against r²SCAN+rVV10": {"on_each_member's_sign": {"agree": 2, "disagree": 0}, "on_each_pair's_order": {"agree": 0, "disagree": 1}, "mean_difference": 0.27, "mean_absolute_difference_as_percent_of_the_mean_size": 108.0, "mean_absolute_difference_in_changes_between_members_as_percent_of_their_mean_size": 200.0}}}]}